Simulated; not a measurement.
{"formula": "FrCl4", "space_group": "P1", "property": "Bader charges", "method": {"name": "r²SCAN+rVV10, with Bader's analysis of the density", "program": "our DFT code", "known_error": "In our tests on over 100 crystals, our DFT code's and VASP's mean charges of an element differed by 0.01 e in the median, and by about 0.3 e at most, in perchlorates, where our DFT code's match a calculation with all the electrons."}, "notes": ["Sites are numbered by element in the order of the structure's list, and are given only where an element's atoms differ by 0.05 e or more.", "A Bader charge is not an oxidation state: in a salt it's usually smaller, and in an alloy it also counts how the atoms share the space.", "Our own script averages the atoms' charges, and gives any maximum of the density on a bond between two like atoms of a non-metal or metalloid to those atoms.", "The values leave out spin–orbit coupling.", "The remaining notes are on the crystal's structure and ground state.", "Nearly all the compounds of Fr from which the hull is built are copies of like elements' compounds, so a missing competing phase is likelier than usual.", "DFT overbinds the Cl₃⁻ ion. In our test of the free ion, Cl⁻ and Cl₂ bind by 1.07 eV in CCSD(T), but by 1.50 in r²SCAN and 1.29 in HSE06. So a crystal that holds it can seem more stable than it is, by about that difference for each ion. In our tests on three salts of Br₃⁻ and I₃⁻, which are measured from the solid halogens, r²SCAN and HSE06 differed by under 0.1 eV, against 0.6 to 0.7 for those of F₃⁻.", "The gap of a halide in r²SCAN+rVV10 is typically 25 to 35% too narrow, by our tests."], "caution": "The crystal's structure or ground state is in some doubt; see the notes after the results.", "values": {"mean_charges_e": {"Fr": 0.9, "Cl": -0.23}, "charges_of_unlike_sites_e": {"Cl1": -0.44, "Cl2": -0.07, "Cl3": -0.05, "Cl4": -0.1, "Cl5": -0.42, "Cl6": -0.04, "Cl7": -0.29, "Cl8": -0.38}, "mean_basin_volumes_Å3": {"Fr": 42.2, "Cl": 30.2}}, "structure": {"cell": {"a": 5.441, "b": 6.985, "c": 9.313, "alpha": 94.45, "beta": 91.87, "gamma": 105.21}, "sites": [["Fr", "1a", 0, 0, 0], ["Fr", "1a", 0.523, 0.5825, 0.4972], ["Cl", "1a", 0.1094, 0.8123, 0.3234], ["Cl", "1a", 0.3312, 0.6082, 0.1182], ["Cl", "1a", 0.5118, 0.0699, 0.3206], ["Cl", "1a", 0.5222, 0.4712, 0.9707], ["Cl", "1a", 0.4902, 0.9835, 0.7528], ["Cl", "1a", 0.7773, 0.2922, 0.7428], ["Cl", "1a", 0.8751, 0.2949, 0.3095], ["Cl", "1a", 1.0467, 0.6034, 0.7378]], "relaxed_in": "r²SCAN+rVV10", "starting_structure": "a guess, made by putting other elements into another crystal's structure, with its cell estimated from like compounds, by learned potentials and a fit to DFT's volumes"}, "ground_state": {"method": "r²SCAN+rVV10", "program": "our DFT code", "energy_above_hull_meV_per_atom": 23, "magnetic_order": "none"}, "notes_on_the_results": {"notes": ["The basins leave out 4% of the cell, where the density is under 0.001 electrons per bohr³.", "The remaining notes are on the crystal's structure and ground state.", "The crystal's relaxation moved far from the starting structure.", "Another structure of this formula, one built by analogy with a form of CsI₄, in space group P2_1/c, lies 8 meV per atom below the crystal."]}, "run_times": {"this_property": ["Our DFT code, r²SCAN+rVV10 single point with Bader charges (10 atoms, 120 k-points): 54 s on 16 vCPUs (Intel Xeon)."]}}